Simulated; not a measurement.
{"formula": "Ba3Rh2IrO9", "space_group": "R-3m", "property": "orbital make-up of the electronic states", "method": {"name": "r²SCAN, with Löwdin's projections of the states", "program": "our DFT code", "known_error": "In our tests on 61 crystals, our DFT code and VASP agreed within 0.05 eV on a centre and 1 point on a share nine times in ten, but another choice of orbitals often changes a share by 10 to 60% of itself, and typically moves a centre by 0.1 eV, or by 0.3 for an early metal's d and 0.7 for a metal's p."}, "notes": ["Our DFT code projects the states on free atoms' orbitals, made orthogonal by Löwdin's method, and our own script averages over energy, so counts and shares are approximate.", "A shell's centre is the mean energy of the middle 80% of its filled states, over all its element's atoms, and its marks are the means around their 10% and 90% points. Its count includes its share of the bonds, so a formally empty shell has one too.", "What a shell has below the lowest energy that is counted, as in the 2s bands of N, O and F, is left out, so its count can be short.", "Energies are from the Fermi level, and states are counted down to −12 eV, or −17 for Ba 5p. A shell may have gaps between its marks, so its centre is a mean and needn't be a level. Weight in a distant band can pull a mark far out, and the centre too.", "Densities of states are of both spins, and are converged to about 5%, except beside narrow peaks and in dips. Those at the Fermi level are averaged over about 0.1 eV, so beside a steep edge they take in its tail.", "The rest of the states lies in shells that aren't named, such as most elements' outer s, or in no orbital, as between the atoms. Most metals' empty p shells aren't projected on, so their neighbours' counts and shares take in part of that weight.", "The empty d shell of Ba is projected on for the shares, and not for the counts.", "The d shell of Ba is wide enough to take in part of the neighbours' states, so its weight at the Fermi level can be too high.", "These states are calculated without spin–orbit coupling, which would split Ba 5p and Ir 5d.", "The remaining notes are on the crystal's structure and ground state.", "Without a U, r²SCAN can turn an insulating oxide or halide with moments into a metal.", "r²SCAN can give a metal moments that are too large, or that the real one lacks, and can choose the wrong order."], "caution": "The crystal's structure or ground state is in some doubt; see the notes after the results.", "structure": {"cell": {"a": 5.774, "c": 21.695}, "sites": [["Ba", "3a", 0, 0, 0], ["Ba", "6c", 0, 0, 0.224], ["Rh", "6c", 0, 0, 0.3851], ["Ir", "3b", 0, 0, 0.5], ["O", "9e", 0.5, 0, 0], ["O", "18h", 0.1571, 0.8429, 0.5572]], "relaxed_in": "r²SCAN", "starting_structure": "a guess, made by putting other elements into another crystal's structure, and relaxing or resizing it with learned potentials"}, "values": {"filled_shells": {"Ba 5p": {"electrons_per_atom": 5.9, "centre_eV": -11.9, "lower_mark_eV": -12.2, "upper_mark_eV": -10.8}, "Rh 4d": {"electrons_per_atom": 7.0, "centre_eV": -3.85, "lower_mark_eV": -6.7, "upper_mark_eV": -0.5}, "Ir 5d": {"electrons_per_atom": 6.6, "centre_eV": -4.39, "lower_mark_eV": -7.3, "upper_mark_eV": -0.5}, "O 2p": {"electrons_per_atom": 5.0, "centre_eV": -3.71, "lower_mark_eV": -6.5, "upper_mark_eV": -1.1}}, "states_at_the_fermi_level_per_eV_per_atom": 0.41, "mean_states_per_eV_per_atom_in_ranges_from_the_fermi_level": {"−1.5 to 0 eV": 0.54, "−0.3 to 0 eV": 0.54, "0 to 0.3 eV": 0.28, "0 to 1.5 eV": 0.25}, "shares_at_the_fermi_level_percent": {"O 2p": 47, "Rh 4d": 31, "Ir 5d": 17, "Ba 5d": 3, "the rest": 2}, "states_at_the_fermi_level_per_eV_per_atom_of_its_element": {"Ba 5d": 0.061, "Rh 4d": 0.94, "Ir 5d": 1.02, "O 2p": 0.32}}, "ground_state": {"method": "r²SCAN", "program": "our DFT code", "energy_above_hull_meV_per_atom": 17, "magnetic_order": "ferromagnetic"}, "notes_on_the_results": {"notes": ["Within 1.5 eV of the Fermi level the density of states, per eV and atom and averaged over about 0.1 eV, is highest (0.75) at −0.65 eV. It stays above half of that from −1.88 to +0.08 eV, which reaches beyond those 1.5 eV. Within 1.5 eV of the Fermi level it is lowest (0.011) at +0.85 eV.", "The remaining notes are on the crystal's structure and ground state.", "The Rh ions lie on a symmetry axis and, by a rough count from the net moment, may have their d level partly filled. Uniform strains that split it led to no clearly lower state, but no run started from a Jahn–Teller distortion that alternates from ion to ion. So r²SCAN could have missed a gap that needs such a distortion, or an order of the orbitals or charges."]}, "run_times": {"this_property": ["Our DFT code, r²SCAN single point with density of states, 2 runs (15 atoms, 7×7×7 k-mesh, 14×14×14 k-mesh for the density of states, spin-polarised): 92 to 97 s each on 16 vCPUs (AMD EPYC).", "Of these, the runs added for the analysis of the shells (methods run: r²SCAN) used 26 vCPU-minutes.", "Of these, the runs added for the analysis of the Fermi level (methods run: r²SCAN) used 25 vCPU-minutes.", "A calculation may also rest on runs that weren't added for it."]}}